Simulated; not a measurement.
{"material": "P4₂/mnm MgTa₂O₆(101) on R-3c AlF₃(01-12)", "family": "junctions of semiconductors and insulators", "design": {"substrate": "AlF3", "film": "MgTa2O6", "fit": 1}, "method": "One abrupt interface between two stoichiometric slabs in vacuum, at 0 K, with the film strained to the substrate. Indices are on the axes of each space group's standard setting. Each crystal was relaxed beforehand in r²SCAN+rVV10 in VASP. The learned potential PET-MAD ranked its faces and endings, and with D3 chose the arrangement, and but for magnetic metals and some other magnets set the film's thinning and inner displacements and each slab's far face, which DFT holds as they are. r²SCAN+rVV10 in our DFT code (PAW, 480 eV, dipole correction) relaxed up to 6 Å on each side of the interface, and the same atoms of each slab alone, for up to three pairs of endings. The values are those of the pair with the highest work of separation less the cost of its two cuts, which is the potential's less what the bare slabs gain in DFT. Band edges are those of the unstrained bulk crystals in HSE06, plus any spin–orbit shift from r²SCAN in VASP, lined up by the atoms' potentials in each slab's middle, and followed to the interface along any field there.", "check_against_measurements": {"summary": "The valence offsets were compared with published measurements on 103 pairs, whatever face was measured, and the conduction offsets on 40, many of them derived from measured gaps. They were 0.91 and 0.93 eV off (root mean square). Half of the valence offsets were within 0.38 eV, but 19 missed by over 1 eV, and the worst by 3.9 eV. Sorted afterwards, those with a face that is said to be made neutral by a partly filled plane, or with a warning of a field, did no better than predicting no change, and those with a gap of over 6 eV were about 1.2 eV off. The work and the dipole are unchecked. About a fifth of the library was added after this comparison: most of its magnets, ordered alloys and semimetals, every crystal of over 24 atoms, and those with Pr, Nd or a noble gas.", "properties": {"valence offset": {"bar": "missed, with a mean error in a change of 0.92 eV, against a bar of 0.35 and 1.76 for predicting no change", "least_change_taken_as_resolved": "0.95 eV"}, "conduction offset": {"bar": "missed, with a mean error in a change of 0.70 eV, against a bar of 0.35 and 1.42 for predicting no change", "least_change_taken_as_resolved": "0.95 eV"}}}, "known_limit": "Our DFT code often warns that a k-mesh, which is shifted off Γ, lacks the crystal's symmetry. For 107 bulk crystals with that warning, the HSE06 gaps were within 0.1 eV of VASP's. Its effect on the slabs is untested.", "warnings": ["Nothing tests how far the two crystals would react in time, or whether this interface could be grown. Other faces, endings or oxygen contents can give very different values."], "caution": "Some of these results are doubtful; see the notes after them.", "substrate": {"formula": "AlF3", "space_group": "R-3c", "lattice_lengths_A": [4.795, 4.795, 12.48], "face": "(01-12)", "cells_in_the_ending": 1, "outer_planes_before_relaxing": "F, F₂ at 1.4 Å, Al₂ at 1.7 Å, F₂ at 2.1 Å (the cut goes through a plane of F₂, and leaves it partly filled, with F)", "on_the_relaxed_bare_face": "each element's outermost atom lies at a depth of 0.0 Å for F and 1.6 Å for Al", "hse06_gap_eV": 10.75, "r2scan_rvv10_gap_without_spin_orbit_coupling_eV": 9.22, "spin_orbit_coupling_included": false, "bare_ionisation_energy_eV": 13.54, "bare_electron_affinity_eV": 2.79}, "film": {"formula": "MgTa2O6", "space_group": "P4_2/mnm", "lattice_lengths_A": [4.706, 4.706, 9.176], "face": "(101)", "cells_in_the_ending": 1, "outer_planes_before_relaxing": "MgO₂, Ta₂O₄ at 1.5 Å, Ta₂O₄ at 2.9 Å (the cut goes through a plane of Mg₂O₄, and leaves it partly filled, with MgO₂)", "on_the_relaxed_bare_face": "each element's outermost atom lies at a depth of 0.0 Å for O, 0.4 Å for Mg and 1.6 Å for Ta", "note": "The lattice lengths are the unstrained crystal's, and the bare levels the strained film's.", "hse06_gap_eV": 4.44, "r2scan_rvv10_gap_without_spin_orbit_coupling_eV": 3.41, "spin_orbit_coupling_included": true, "bare_ionisation_energy_eV": 7.94, "bare_electron_affinity_eV": 3.5}, "fit": "1 cell of MgTa₂O₆(101) on 2 of AlF₃(01-12), with [010] along [2-1-10], in 47.9 Å² and 186 atoms; the film is strained by +1.9% and −3.1% in the plane and +0.6% along its normal", "values": {"valence_offset_eV": 3.49, "conduction_offset_eV": -2.81, "work_of_separation_J_per_m2": 2.0, "shortest_distance_across_A": 1.82, "interface_dipole_eV": -2.11, "alignment": "straddling (type I), with the lower conduction edge in MgTa₂O₆ and the higher valence edge in MgTa₂O₆"}, "standard_errors": {}, "definitions": {"valence_offset_eV": "The film's valence edge less the substrate's.", "conduction_offset_eV": "The film's conduction edge less the substrate's.", "work_of_separation_J_per_m2": "The energy to part the interface into two relaxed slabs, with the film still strained.", "shortest_distance_across_A": "The shortest distance between an atom of the substrate and one of the film.", "interface_dipole_eV": "How far joining raises the film's levels against the substrate's, from where a common vacuum level puts them."}, "search": ["the learned potential PET-MAD, with D3's dispersion, relaxed 32 placings, and has a work of separation of 1.97 J/m² for this one", "AlF₃ ends, before relaxing and in one cell of its face, in F, F₂ at 1.4 Å, Al₂ at 1.7 Å, F₂ at 2.1 Å (the cut goes through a plane of F₂, and leaves it partly filled, with F)", "MgTa₂O₆ ends, before relaxing and in one cell of its face, in MgO₂, Ta₂O₄ at 1.5 Å, Ta₂O₄ at 2.9 Å (the cut goes through a plane of Mg₂O₄, and leaves it partly filled, with MgO₂)"], "other_endings": [], "bonding": "shortest distance across 1.82 Å (O–Al, the film's atom first); contacts within 1.17 times their covalent radii and 0.7 Å of both atoms' shortest: O–Al 4.2 per nm² at 1.82 Å, Mg–F 2.1 per nm² at 2.01 Å, Ta–F 4.2 per nm² at 2.08–2.15 Å", "structure": {"cell_A": [[4.795, 0.0, 0.0], [0.0, 9.994, 0.0], [0.0, 0.0, 56.0]], "symbols": "F F F Al Al F F F F F F Al Al F F F F F F Al Al F F F F F F Al Al F F F F F F Al Al F F F F F F Al Al F F F F F F Al Al F F F F F F Al Al F F F F F F Al Al F F F F F F Al Al F F F F F F Al Al F F F F F F Al Al F F F O Mg O O O Ta Ta O O O O Ta Ta O O O O Mg Mg O O O O Ta Ta O O O O Ta Ta O O O O Mg Mg O O O O Ta Ta O O O O Ta Ta O O O O Mg Mg O O O O Ta Ta O O O O Ta Ta O O O O Mg Mg O O O O Ta Ta O O O O Ta Ta O O O Mg O", "substrate_atoms": 96, "positions_from_the_learned_potential_A": [[4.31, 1.12, 6.9], [1.52, 2.05, 8.28], [1.11, 4.5, 8.22], [0.03, 0.99, 8.48], [2.39, 3.46, 8.83], [3.43, 4.88, 8.94], [3.85, 2.48, 8.99], [1.85, 3.39, 10.47], [0.47, 0.88, 10.33], [3.83, 4.3, 11.77], [3.35, 1.81, 11.77], [2.4, 3.29, 12.17], [0.01, 0.79, 12.09], [0.96, 2.27, 12.49], [1.44, 4.77, 12.49], [4.31, 0.69, 13.87], [2.88, 3.19, 13.87], [1.44, 1.61, 15.25], [0.96, 4.11, 15.25], [4.8, 0.59, 15.6], [2.4, 3.09, 15.6], [3.35, 4.57, 15.94], [3.84, 2.07, 15.94], [1.91, 2.99, 17.32], [0.48, 0.49, 17.32], [3.84, 3.91, 18.7], [3.35, 1.41, 18.7], [2.4, 2.89, 19.05], [4.8, 0.4, 19.05], [0.96, 1.88, 19.4], [1.44, 4.38, 19.4], [4.31, 0.3, 20.78], [2.88, 2.8, 20.78], [1.48, 1.2, 22.18], [0.97, 3.71, 22.28], [0.0, 0.22, 22.52], [2.43, 2.7, 22.52], [3.36, 4.21, 22.87], [3.9, 1.74, 22.78], [2.12, 2.47, 24.29], [0.33, 0.27, 24.29], [4.05, 3.55, 25.6], [3.48, 1.05, 26.06], [2.59, 2.64, 26.03], [0.13, 9.97, 26.06], [1.07, 1.61, 26.37], [1.65, 4.16, 26.0], [4.73, 4.55, 27.78], [4.31, 6.12, 6.9], [1.52, 7.04, 8.28], [1.11, 9.5, 8.22], [0.03, 5.98, 8.48], [2.39, 8.46, 8.83], [3.43, 9.88, 8.94], [3.85, 7.48, 8.99], [1.85, 8.39, 10.47], [0.47, 5.88, 10.33], [3.83, 9.3, 11.77], [3.35, 6.81, 11.77], [2.4, 8.29, 12.17], [0.01, 5.79, 12.09], [0.96, 7.27, 12.49], [1.44, 9.77, 12.49], [4.31, 5.69, 13.87], [2.88, 8.19, 13.87], [1.44, 6.61, 15.25], [0.96, 9.11, 15.25], [4.8, 5.59, 15.6], [2.4, 8.09, 15.6], [3.35, 9.57, 15.94], [3.84, 7.07, 15.94], [1.91, 7.99, 17.32], [0.48, 5.49, 17.32], [3.84, 8.91, 18.7], [3.35, 6.41, 18.7], [2.4, 7.89, 19.05], [4.8, 5.39, 19.05], [0.96, 6.87, 19.4], [1.44, 9.37, 19.4], [4.31, 5.29, 20.78], [2.88, 7.79, 20.78], [1.49, 6.19, 22.15], [0.97, 8.71, 22.3], [0.01, 5.22, 22.51], [2.43, 7.69, 22.53], [3.34, 9.2, 22.88], [3.92, 6.74, 22.76], [2.15, 7.39, 24.29], [0.37, 5.3, 24.27], [4.02, 8.47, 25.75], [3.45, 6.05, 26.11], [2.49, 7.56, 26.07], [0.14, 5.06, 26.04], [1.03, 6.57, 26.41], [1.69, 9.13, 25.85], [2.52, 7.93, 27.85], [3.05, 8.31, 49.1], [3.74, 6.49, 48.68], [0.14, 4.96, 48.9], [2.2, 5.99, 47.51], [2.84, 0.98, 47.76], [3.41, 9.19, 47.55], [1.04, 4.25, 47.47], [0.28, 2.55, 47.39], [4.73, 7.66, 47.34], [2.16, 8.64, 46.27], [2.7, 3.58, 46.54], [3.67, 1.88, 46.22], [1.22, 6.92, 46.11], [0.23, 5.18, 46.03], [4.57, 0.14, 46.12], [2.65, 6.34, 44.85], [2.2, 1.4, 44.89], [3.57, 4.51, 44.74], [1.16, 9.59, 44.74], [4.59, 2.75, 44.66], [0.26, 7.74, 44.6], [2.1, 3.98, 43.46], [2.71, 8.97, 43.46], [3.55, 7.21, 43.38], [1.26, 2.22, 43.38], [0.26, 0.53, 43.16], [4.56, 5.53, 43.16], [2.16, 6.56, 42.14], [2.65, 1.56, 42.14], [3.66, 9.87, 41.93], [1.16, 4.88, 41.93], [0.31, 3.12, 41.85], [4.51, 8.12, 41.85], [2.64, 4.32, 40.68], [2.18, 9.31, 40.68], [3.61, 2.51, 40.55], [1.21, 7.5, 40.55], [4.57, 0.7, 40.42], [0.25, 5.69, 40.42], [2.11, 1.89, 39.25], [2.71, 6.89, 39.25], [3.55, 5.13, 39.17], [1.26, 0.14, 39.16], [0.26, 8.45, 38.95], [4.56, 3.45, 38.95], [2.16, 4.48, 37.93], [2.65, 9.47, 37.93], [3.66, 7.79, 37.71], [1.16, 2.8, 37.72], [0.31, 1.04, 37.63], [4.51, 6.03, 37.64], [2.64, 2.23, 36.46], [2.18, 7.23, 36.46], [3.61, 0.43, 36.34], [1.21, 5.42, 36.34], [4.57, 8.61, 36.21], [0.25, 3.61, 36.21], [2.11, 9.8, 35.04], [2.71, 4.81, 35.04], [3.55, 3.05, 34.95], [1.26, 8.05, 34.95], [0.26, 6.37, 34.74], [4.56, 1.37, 34.74], [2.16, 2.4, 33.72], [2.65, 7.39, 33.72], [3.65, 5.71, 33.49], [1.17, 0.72, 33.52], [0.32, 8.96, 33.43], [4.5, 3.96, 33.43], [2.65, 0.18, 32.25], [2.2, 5.17, 32.22], [3.59, 8.36, 32.12], [1.19, 3.39, 32.11], [4.59, 6.57, 32.02], [0.22, 1.58, 32.06], [2.17, 7.76, 30.75], [2.6, 2.74, 30.7], [3.62, 1.02, 30.77], [1.23, 6.05, 30.72], [0.18, 4.36, 30.52], [4.64, 9.33, 30.57], [2.35, 0.23, 29.49], [2.49, 5.24, 29.46], [3.58, 3.74, 29.31], [1.08, 8.67, 29.27], [0.31, 6.95, 29.24], [4.64, 1.98, 29.41], [2.68, 2.83, 27.84], [1.35, 1.48, 28.36], [0.34, 9.69, 27.84]], "relaxed_positions_A": [[4.31, 1.12, 6.9], [1.52, 2.05, 8.28], [1.11, 4.5, 8.22], [0.03, 0.99, 8.48], [2.39, 3.46, 8.83], [3.43, 4.88, 8.94], [3.85, 2.48, 8.99], [1.85, 3.39, 10.47], [0.47, 0.88, 10.33], [3.83, 4.3, 11.77], [3.35, 1.81, 11.77], [2.4, 3.29, 12.17], [0.01, 0.79, 12.09], [0.96, 2.27, 12.49], [1.44, 4.77, 12.49], [4.31, 0.69, 13.87], [2.88, 3.19, 13.87], [1.44, 1.61, 15.25], [0.96, 4.11, 15.25], [4.8, 0.59, 15.6], [2.4, 3.09, 15.6], [3.35, 4.57, 15.94], [3.84, 2.07, 15.94], [1.91, 2.99, 17.32], [0.48, 0.49, 17.32], [3.84, 3.91, 18.7], [3.35, 1.41, 18.7], [2.4, 2.89, 19.05], [4.8, 0.4, 19.05], [0.96, 1.88, 19.4], [1.44, 4.38, 19.4], [4.31, 0.3, 20.78], [2.88, 2.8, 20.78], [1.47, 1.21, 22.18], [0.97, 3.72, 22.28], [0.0, 0.22, 22.52], [2.43, 2.7, 22.52], [3.36, 4.21, 22.87], [3.9, 1.73, 22.77], [2.12, 2.48, 24.29], [0.32, 0.28, 24.28], [4.04, 3.55, 25.6], [3.48, 1.05, 26.05], [2.58, 2.65, 26.03], [0.13, 9.97, 26.05], [1.07, 1.61, 26.37], [1.64, 4.16, 25.99], [4.74, 4.56, 27.78], [4.31, 6.12, 6.9], [1.52, 7.04, 8.28], [1.11, 9.5, 8.22], [0.03, 5.98, 8.48], [2.39, 8.46, 8.83], [3.43, 9.88, 8.94], [3.85, 7.48, 8.99], [1.85, 8.39, 10.47], [0.47, 5.88, 10.33], [3.83, 9.3, 11.77], [3.35, 6.81, 11.77], [2.4, 8.29, 12.17], [0.01, 5.79, 12.09], [0.96, 7.27, 12.49], [1.44, 9.77, 12.49], [4.31, 5.69, 13.87], [2.88, 8.19, 13.87], [1.44, 6.61, 15.25], [0.96, 9.11, 15.25], [4.8, 5.59, 15.6], [2.4, 8.09, 15.6], [3.35, 9.57, 15.94], [3.84, 7.07, 15.94], [1.91, 7.99, 17.32], [0.48, 5.49, 17.32], [3.84, 8.91, 18.7], [3.35, 6.41, 18.7], [2.4, 7.89, 19.05], [4.8, 5.39, 19.05], [0.96, 6.87, 19.4], [1.44, 9.37, 19.4], [4.31, 5.29, 20.78], [2.88, 7.79, 20.78], [1.49, 6.2, 22.15], [0.97, 8.71, 22.3], [0.01, 5.22, 22.51], [2.44, 7.68, 22.53], [3.35, 9.2, 22.87], [3.92, 6.74, 22.76], [2.15, 7.39, 24.28], [0.37, 5.31, 24.27], [4.0, 8.47, 25.74], [3.45, 6.05, 26.11], [2.49, 7.56, 26.07], [0.14, 5.07, 26.03], [1.03, 6.57, 26.41], [1.68, 9.12, 25.85], [2.52, 7.93, 27.85], [3.05, 8.31, 49.11], [3.74, 6.5, 48.68], [0.14, 4.96, 48.91], [2.2, 6.0, 47.52], [2.84, 0.98, 47.77], [3.41, 9.19, 47.56], [1.04, 4.26, 47.47], [0.28, 2.56, 47.39], [4.73, 7.66, 47.34], [2.16, 8.64, 46.28], [2.7, 3.59, 46.54], [3.67, 1.89, 46.22], [1.22, 6.93, 46.11], [0.23, 5.18, 46.04], [4.57, 0.15, 46.12], [2.65, 6.35, 44.85], [2.2, 1.41, 44.89], [3.57, 4.51, 44.75], [1.16, 9.6, 44.74], [4.59, 2.75, 44.67], [0.26, 7.75, 44.61], [2.1, 3.98, 43.47], [2.71, 8.98, 43.46], [3.55, 7.22, 43.38], [1.26, 2.22, 43.38], [0.26, 0.54, 43.17], [4.56, 5.54, 43.17], [2.17, 6.57, 42.15], [2.65, 1.57, 42.15], [3.66, 9.88, 41.93], [1.16, 4.89, 41.94], [0.31, 3.13, 41.85], [4.51, 8.12, 41.85], [2.64, 4.32, 40.68], [2.18, 9.32, 40.68], [3.61, 2.51, 40.55], [1.21, 7.51, 40.55], [4.57, 0.7, 40.42], [0.25, 5.7, 40.42], [2.11, 1.9, 39.25], [2.71, 6.9, 39.25], [3.55, 5.14, 39.17], [1.26, 0.14, 39.17], [0.26, 8.45, 38.95], [4.56, 3.46, 38.96], [2.17, 4.48, 37.94], [2.65, 9.48, 37.94], [3.66, 7.8, 37.72], [1.16, 2.8, 37.72], [0.31, 1.04, 37.64], [4.51, 6.04, 37.64], [2.64, 2.24, 36.47], [2.18, 7.24, 36.47], [3.61, 0.43, 36.34], [1.21, 5.43, 36.34], [4.57, 8.62, 36.21], [0.25, 3.62, 36.21], [2.11, 9.81, 35.04], [2.71, 4.81, 35.04], [3.55, 3.06, 34.96], [1.26, 8.06, 34.96], [0.26, 6.37, 34.74], [4.56, 1.38, 34.75], [2.17, 2.4, 33.73], [2.65, 7.4, 33.72], [3.65, 5.72, 33.5], [1.17, 0.72, 33.53], [0.32, 8.96, 33.43], [4.5, 3.96, 33.43], [2.64, 0.19, 32.25], [2.2, 5.17, 32.22], [3.59, 8.36, 32.13], [1.19, 3.39, 32.11], [4.59, 6.57, 32.02], [0.22, 1.58, 32.05], [2.17, 7.75, 30.76], [2.61, 2.74, 30.7], [3.62, 1.02, 30.76], [1.23, 6.05, 30.72], [0.19, 4.35, 30.52], [4.64, 9.33, 30.57], [2.35, 0.23, 29.49], [2.5, 5.24, 29.46], [3.58, 3.74, 29.31], [1.08, 8.67, 29.26], [0.31, 6.95, 29.24], [4.64, 1.98, 29.41], [2.68, 2.83, 27.84], [1.35, 1.47, 28.35], [0.34, 9.69, 27.84]], "largest_force_eV_per_A": 0.053}, "notes_on_the_results": {"warnings": ["AlF₃'s bare levels, and so the dipole, are those of its partly filled plane, and may be far from a real surface's. So may the line-up, where the crystals hardly bond.", "MgTa₂O₆'s bare levels, and so the dipole, are those of its partly filled plane, and may be far from a real surface's. So may the line-up, where the crystals hardly bond.", "The joined cell has rearranged, moving an atom of F in AlF₃ by 2.9 Å, and another search could end elsewhere."]}, "run_times": ["structure search with the learned potential PET-MAD and D3 (186 atoms): 585 s on 16 vCPUs (AMD EPYC).", "r²SCAN+rVV10 potentials and edges of a bulk crystal in our DFT code, 2 runs (8 to 18 atoms): 7 to 9 s each on 16 vCPUs (AMD EPYC).", "HSE06 band edges of a bulk crystal in our DFT code, 2 runs (8 to 18 atoms): 10 to 15 s each on 16 vCPUs (Intel Xeon).", "r²SCAN+rVV10 relaxation of a slab in our DFT code, 3 runs (90 to 186 atoms): 78 to 280 s each on 16 vCPUs (AMD EPYC, Intel Xeon).", "r²SCAN+rVV10 single point of a slab in our DFT code, 3 runs (90 to 186 atoms): 31 to 228 s each on 16 vCPUs (AMD EPYC)."]}